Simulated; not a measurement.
{"material": "C2/c Bi₂Se₃O₁₀(100) on P4₂/nmc ZrO₂(001)", "family": "junctions of semiconductors and insulators", "design": {"substrate": "ZrO2 P4_2/nmc", "film": "Bi2Se3O10", "fit": 1}, "method": "One abrupt interface between two stoichiometric slabs in vacuum, at 0 K, with the film strained to the substrate. Indices are on the axes of each space group's standard setting. Each crystal was relaxed beforehand in r²SCAN+rVV10 in VASP. The learned potential PET-MAD ranked its faces and endings, and with D3 chose the arrangement, and but for magnetic metals and some other magnets set the film's thinning and inner displacements and each slab's far face, which DFT holds as they are. r²SCAN+rVV10 in our DFT code (PAW, 480 eV, dipole correction) relaxed up to 6 Å on each side of the interface, and the same atoms of each slab alone, for up to three pairs of endings. The values are those of the pair with the highest work of separation less the cost of its two cuts, which is the potential's less what the bare slabs gain in DFT. Band edges are those of the unstrained bulk crystals in HSE06, plus any spin–orbit shift, lined up by the atoms' potentials in each slab's middle, and followed to the interface along any field there. The spin–orbit shifts of Bi₂Se₃O₁₀ are HSE06's own, on that build. They're how far the whole zone's edges move, against the mean potential, when the coupling is turned on. The spin–orbit shifts of ZrO₂ are from r²SCAN in VASP.", "check_against_measurements": {"summary": "The valence offsets were compared with published measurements on 103 pairs, whatever face was measured, and the conduction offsets on 40, many of them derived from measured gaps. They were 0.91 and 0.93 eV off (root mean square). Half of the valence offsets were within 0.38 eV, but 19 missed by over 1 eV, and the worst by 3.9 eV. Sorted afterwards, those with a face that is said to be made neutral by a partly filled plane, or with a warning of a field, did no better than predicting no change, and those with a gap of over 6 eV were about 1.2 eV off. The work and the dipole are unchecked. About a fifth of the library was added after this comparison: most of its magnets, ordered alloys and semimetals, every crystal of over 24 atoms, and those with Pr, Nd or a noble gas.", "properties": {"valence offset": {"bar": "missed, with a mean error in a change of 0.92 eV, against a bar of 0.35 and 1.76 for predicting no change", "least_change_taken_as_resolved": "0.95 eV"}, "conduction offset": {"bar": "missed, with a mean error in a change of 0.70 eV, against a bar of 0.35 and 1.42 for predicting no change", "least_change_taken_as_resolved": "0.95 eV"}}}, "known_limit": "Our DFT code often warns that a k-mesh, which is shifted off Γ, lacks the crystal's symmetry. For 107 bulk crystals with that warning, the HSE06 gaps were within 0.1 eV of VASP's. Its effect on the slabs is untested.", "warnings": ["Only those faces of Bi₂Se₃O₁₀ that have small cells were tried, so it may have one of lower energy.", "Nothing tests how far the two crystals would react in time, or whether this interface could be grown. Other faces, endings or oxygen contents can give very different values."], "caution": "Some of these results are doubtful; see the notes after them.", "substrate": {"formula": "ZrO2", "space_group": "P4_2/nmc", "lattice_lengths_A": [3.596, 3.596, 5.201], "face": "(001)", "cells_in_the_ending": 1, "outer_planes_before_relaxing": "O, Zr at 1.0 Å, O at 2.1 Å, O at 2.6 Å", "on_the_relaxed_bare_face": "each element's outermost atom lies at a depth of 0.0 Å for O and 0.9 Å for Zr", "hse06_gap_eV": 5.69, "r2scan_rvv10_gap_without_spin_orbit_coupling_eV": 4.58, "spin_orbit_coupling_included": true, "bare_ionisation_energy_eV": 8.89, "bare_electron_affinity_eV": 3.2}, "film": {"formula": "Bi2Se3O10", "space_group": "C2/c", "lattice_lengths_A": [15.754, 7.417, 8.029], "face": "(100)", "cells_in_the_ending": 1, "outer_planes_before_relaxing": "O, SeO at 1.2 Å, O at 1.6 Å, O at 2.7 Å (the cut goes through a plane of Se₂O₄, and leaves it partly filled, with SeO₂)", "on_the_relaxed_bare_face": "each element's outermost atom lies at a depth of 0.0 Å for O, 1.5 Å for Se and 3.9 Å for Bi", "note": "The lattice lengths are the unstrained crystal's, and the bare levels the strained film's.", "hse06_gap_eV": 4.45, "r2scan_rvv10_gap_without_spin_orbit_coupling_eV": 3.95, "spin_orbit_coupling_included": true, "bare_ionisation_energy_eV": 9.19, "bare_electron_affinity_eV": 4.75}, "fit": "2 cells of Bi₂Se₃O₁₀(100) on 9 of ZrO₂(001), with [011] along [100], in 116.4 Å² and 369 atoms; the film is strained by +2.9% and −5.0% in the plane and +2.2% along its normal", "values": {"valence_offset_eV": 0.15, "conduction_offset_eV": -1.09, "work_of_separation_J_per_m2": 0.77, "shortest_distance_across_A": 1.81, "interface_dipole_eV": 0.45, "alignment": "straddling (type I), with the lower conduction edge in Bi₂Se₃O₁₀ and the higher valence edge in Bi₂Se₃O₁₀"}, "standard_errors": {}, "definitions": {"valence_offset_eV": "The film's valence edge less the substrate's.", "conduction_offset_eV": "The film's conduction edge less the substrate's.", "work_of_separation_J_per_m2": "The energy to part the interface into two relaxed slabs, with the film still strained.", "shortest_distance_across_A": "The shortest distance between an atom of the substrate and one of the film.", "interface_dipole_eV": "How far joining raises the film's levels against the substrate's, from where a common vacuum level puts them."}, "search": ["the learned potential PET-MAD, with D3's dispersion, relaxed 32 placings, and has a work of separation of 0.75 J/m² for this one", "ZrO₂ ends, before relaxing and in one cell of its face, in O, Zr at 1.0 Å, O at 2.1 Å, O at 2.6 Å", "Bi₂Se₃O₁₀ ends, before relaxing and in one cell of its face, in O, SeO at 1.2 Å, O at 1.6 Å, O at 2.7 Å (the cut goes through a plane of Se₂O₄, and leaves it partly filled, with SeO₂)"], "other_endings": [], "bonding": "shortest distance across 1.81 Å (Se–O, the film's atom first); contacts within 1.17 times their covalent radii and 0.7 Å of both atoms' shortest: Se–O 1.7 per nm² at 1.81–1.86 Å, O–Zr 5.2 per nm² at 2.26–2.62 Å", "structure": {"cell_A": [[10.788, 0.0, 0.0], [0.0, 10.788, 0.0], [0.0, 0.0, 56.0]], "symbols": "O Zr O O Zr O O Zr O O Zr O O Zr O O Zr O O Zr O O Zr O O Zr O O Zr O O Zr O O Zr O O Zr O O Zr O O Zr O O Zr O O Zr O O Zr O O Zr O O Zr O O Zr O O Zr O O Zr O O Zr O O Zr O O Zr O O Zr O O Zr O O Zr O O Zr O O Zr O O Zr O O Zr O O Zr O O Zr O O Zr O O Zr O O Zr O O Zr O O Zr O O Zr O O Zr O O Zr O O Zr O O Zr O O Zr O O Zr O O Zr O O Zr O O Zr O O Zr O O Zr O O Zr O O Zr O O Zr O O Zr O O Zr O O Zr O O Zr O O Zr O O Zr O O Zr O O Zr O O O Se O O Se Se O O Bi Bi O O O O O O O O Bi Bi O O Se Se O O O O Se Se O O O O Se Se O O Bi Bi O O O O O O O O Bi Bi O O Se Se O O O O Se Se O O O O Se Se O O Bi Bi O O O O O O O O Bi Bi O O Se Se O O Se O O O O Se O O Se Se O O Bi Bi O O O O O O O O Bi Bi O O Se Se O O O O Se Se O O O O Se Se O O Bi Bi O O O O O O O O Bi Bi O O Se Se O O O O Se Se O O O O Se Se O O Bi Bi O O O O O O O O Bi Bi O O Se Se O O Se O O", "substrate_atoms": 189, "positions_from_the_learned_potential_A": [[1.78, 0.01, 6.87], [1.78, 1.8, 7.82], [10.77, 1.81, 8.76], [1.78, 0.01, 9.49], [10.77, 0.0, 10.46], [10.78, 1.8, 11.47], [1.8, 0.0, 12.07], [1.8, 1.8, 13.08], [0.0, 1.8, 14.12], [1.8, 0.0, 14.64], [0.0, 0.0, 15.68], [0.0, 1.8, 16.72], [1.8, 0.0, 17.24], [1.8, 1.8, 18.28], [0.01, 1.81, 19.31], [1.78, 10.79, 19.91], [10.78, 0.08, 20.94], [0.07, 1.88, 21.91], [1.67, 0.01, 22.65], [1.77, 1.88, 23.54], [0.06, 1.71, 24.62], [1.78, 3.6, 6.87], [1.78, 5.4, 7.82], [10.77, 5.4, 8.76], [1.78, 3.6, 9.49], [10.77, 3.6, 10.46], [10.78, 5.4, 11.47], [1.8, 3.6, 12.07], [1.8, 5.39, 13.08], [0.0, 5.39, 14.12], [1.8, 3.6, 14.64], [0.0, 3.6, 15.68], [0.0, 5.39, 16.72], [1.8, 3.6, 17.24], [1.8, 5.39, 18.28], [0.0, 5.43, 19.27], [1.8, 3.64, 19.87], [10.78, 3.62, 20.88], [10.39, 5.39, 21.75], [1.8, 3.71, 22.52], [2.16, 5.41, 23.54], [0.09, 5.59, 24.16], [1.78, 7.2, 6.87], [1.78, 9.0, 7.82], [10.77, 9.0, 8.76], [1.78, 7.2, 9.49], [10.77, 7.19, 10.46], [10.78, 8.99, 11.47], [1.8, 7.19, 12.07], [1.8, 8.99, 13.08], [0.0, 8.99, 14.12], [1.8, 7.19, 14.64], [0.0, 7.19, 15.68], [0.0, 8.99, 16.72], [1.8, 7.19, 17.24], [1.8, 8.99, 18.28], [10.79, 8.97, 19.29], [1.79, 7.19, 19.88], [10.78, 7.18, 20.88], [10.63, 9.01, 21.88], [1.65, 7.13, 22.53], [1.52, 8.96, 23.47], [10.64, 8.95, 24.52], [5.38, 0.01, 6.87], [5.38, 1.8, 7.82], [3.58, 1.81, 8.76], [5.38, 0.01, 9.49], [3.58, 0.0, 10.46], [3.59, 1.8, 11.47], [5.39, 0.0, 12.07], [5.39, 1.8, 13.08], [3.6, 1.8, 14.12], [5.39, 0.0, 14.64], [3.6, 0.0, 15.68], [3.6, 1.8, 16.72], [5.39, 0.0, 17.24], [5.39, 1.8, 18.28], [3.59, 1.8, 19.3], [5.38, 0.01, 19.84], [3.61, 0.03, 20.88], [3.46, 1.81, 21.85], [5.18, 10.75, 22.48], [5.36, 1.75, 23.57], [3.52, 1.88, 24.47], [5.38, 3.6, 6.87], [5.38, 5.4, 7.82], [3.58, 5.4, 8.76], [5.38, 3.6, 9.49], [3.58, 3.6, 10.46], [3.59, 5.4, 11.47], [5.39, 3.6, 12.07], [5.39, 5.39, 13.08], [3.6, 5.39, 14.12], [5.39, 3.6, 14.64], [3.6, 3.6, 15.68], [3.6, 5.39, 16.72], [5.39, 3.6, 17.24], [5.39, 5.39, 18.28], [3.61, 5.45, 19.3], [5.38, 3.6, 19.91], [3.59, 3.6, 20.92], [3.6, 5.45, 21.89], [5.26, 3.61, 22.66], [5.51, 5.46, 23.47], [3.84, 5.66, 24.55], [5.38, 7.2, 6.87], [5.38, 9.0, 7.82], [3.58, 9.0, 8.76], [5.38, 7.2, 9.49], [3.58, 7.19, 10.46], [3.59, 8.99, 11.47], [5.39, 7.19, 12.07], [5.39, 8.99, 13.08], [3.6, 8.99, 14.12], [5.39, 7.19, 14.64], [3.6, 7.19, 15.68], [3.6, 8.99, 16.72], [5.39, 7.19, 17.24], [5.39, 8.99, 18.28], [3.59, 8.98, 19.31], [5.42, 7.23, 19.9], [3.61, 7.22, 20.85], [3.46, 8.99, 21.9], [5.39, 7.31, 22.56], [4.92, 9.06, 23.57], [3.22, 8.87, 24.56], [8.97, 0.01, 6.87], [8.97, 1.8, 7.82], [7.18, 1.81, 8.76], [8.97, 0.01, 9.49], [7.17, 0.0, 10.46], [7.19, 1.8, 11.47], [8.99, 0.0, 12.07], [8.99, 1.8, 13.08], [7.19, 1.8, 14.12], [8.99, 0.0, 14.64], [7.19, 0.0, 15.68], [7.19, 1.8, 16.72], [8.99, 0.0, 17.24], [8.99, 1.8, 18.28], [7.19, 1.82, 19.29], [9.0, 0.05, 19.88], [7.19, 0.04, 20.86], [6.88, 1.77, 21.83], [8.98, 0.16, 22.57], [9.01, 1.8, 23.78], [7.14, 2.05, 24.48], [8.97, 3.6, 6.87], [8.97, 5.4, 7.82], [7.18, 5.4, 8.76], [8.97, 3.6, 9.49], [7.17, 3.6, 10.46], [7.19, 5.4, 11.47], [8.99, 3.6, 12.07], [8.99, 5.39, 13.08], [7.19, 5.39, 14.12], [8.99, 3.6, 14.64], [7.19, 3.6, 15.68], [7.19, 5.39, 16.72], [8.99, 3.6, 17.24], [8.99, 5.39, 18.28], [7.19, 5.38, 19.29], [8.98, 3.57, 19.87], [7.19, 3.55, 20.9], [7.16, 5.39, 21.9], [8.84, 3.46, 22.59], [8.86, 5.32, 23.47], [7.15, 5.49, 24.55], [8.97, 7.2, 6.87], [8.97, 9.0, 7.82], [7.18, 9.0, 8.76], [8.97, 7.2, 9.49], [7.17, 7.19, 10.46], [7.19, 8.99, 11.47], [8.99, 7.19, 12.07], [8.99, 8.99, 13.08], [7.19, 8.99, 14.12], [8.99, 7.19, 14.64], [7.19, 7.19, 15.68], [7.19, 8.99, 16.72], [8.99, 7.19, 17.24], [8.99, 8.99, 18.28], [7.19, 9.02, 19.29], [8.96, 7.22, 19.9], [7.21, 7.27, 20.96], [7.32, 9.09, 21.86], [8.8, 7.22, 22.71], [8.9, 9.1, 23.49], [6.91, 8.83, 24.48], [6.89, 3.49, 49.13], [4.7, 4.43, 47.75], [6.05, 3.52, 47.76], [5.8, 1.98, 47.12], [7.05, 4.11, 46.49], [9.79, 5.33, 46.04], [2.64, 3.56, 46.18], [8.44, 6.35, 45.84], [7.36, 10.47, 46.42], [6.32, 5.94, 45.32], [7.27, 1.64, 45.33], [9.43, 3.92, 45.15], [3.91, 3.89, 45.07], [6.88, 8.24, 45.02], [5.35, 0.71, 44.76], [10.1, 1.47, 43.58], [6.21, 3.12, 43.66], [7.36, 5.48, 43.49], [7.65, 0.4, 43.38], [10.62, 3.69, 43.23], [4.06, 2.59, 43.26], [8.5, 3.3, 42.52], [4.35, 4.57, 42.32], [7.03, 4.12, 42.47], [9.0, 0.7, 42.41], [9.95, 5.61, 41.92], [2.05, 2.78, 41.97], [10.56, 2.95, 40.79], [5.26, 2.46, 40.88], [6.69, 7.78, 40.54], [5.29, 0.86, 40.57], [6.81, 0.29, 40.32], [6.72, 6.17, 40.23], [7.41, 8.42, 39.19], [9.93, 5.87, 39.14], [4.96, 4.52, 38.69], [8.41, 2.64, 38.75], [8.94, 0.04, 38.72], [7.67, 4.14, 38.78], [6.89, 10.45, 37.88], [7.92, 6.16, 37.84], [4.53, 3.22, 37.69], [9.77, 2.94, 37.76], [7.37, 1.85, 37.55], [5.78, 5.5, 37.44], [5.25, 0.74, 36.13], [6.84, 7.87, 36.24], [8.1, 10.14, 35.99], [8.25, 5.04, 35.92], [5.74, 2.92, 35.79], [10.1, 1.81, 35.84], [3.69, 2.53, 34.96], [10.35, 3.84, 34.91], [2.27, 3.44, 34.98], [9.6, 5.34, 34.93], [5.21, 4.96, 34.48], [8.09, 2.12, 34.53], [5.82, 2.3, 33.36], [0.52, 1.81, 33.45], [7.34, 1.73, 33.11], [5.94, 5.59, 33.14], [7.46, 5.02, 32.89], [7.37, 0.13, 32.8], [8.06, 2.37, 31.76], [5.19, 5.21, 31.71], [0.15, 3.82, 31.29], [3.6, 1.83, 31.3], [9.5, 4.68, 31.18], [2.85, 3.35, 31.44], [7.41, 4.26, 30.48], [8.58, 10.78, 30.42], [10.63, 2.53, 30.19], [4.95, 2.21, 30.34], [7.95, 6.56, 30.16], [6.43, 10.23, 29.95], [5.52, 5.06, 28.68], [7.21, 2.09, 28.99], [8.48, 4.23, 28.49], [3.17, 3.94, 28.59], [0.84, 2.24, 28.31], [5.34, 1.0, 28.4], [9.52, 1.85, 27.73], [5.14, 2.86, 27.17], [8.12, 2.8, 27.6], [4.41, 4.35, 27.48], [0.25, 4.21, 27.46], [6.99, 0.62, 26.96], [6.89, 10.14, 25.8], [8.46, 10.49, 25.21], [9.43, 4.11, 25.39], [1.5, 8.88, 49.13], [10.09, 9.82, 47.75], [0.66, 8.92, 47.76], [0.4, 7.37, 47.12], [1.65, 9.5, 46.49], [4.4, 10.72, 46.04], [8.04, 8.96, 46.18], [3.05, 0.95, 45.84], [1.96, 5.08, 46.42], [0.93, 0.54, 45.32], [1.88, 7.03, 45.33], [4.04, 9.32, 45.15], [9.3, 9.28, 45.07], [1.48, 2.85, 45.02], [10.74, 6.1, 44.76], [4.7, 6.86, 43.58], [0.82, 8.51, 43.66], [1.96, 0.08, 43.49], [2.26, 5.79, 43.38], [5.23, 9.09, 43.23], [9.45, 7.98, 43.26], [3.1, 8.7, 42.52], [9.75, 9.97, 42.32], [1.64, 9.51, 42.47], [3.61, 6.1, 42.41], [4.56, 0.22, 41.92], [7.44, 8.17, 41.97], [5.17, 8.34, 40.79], [10.66, 7.86, 40.88], [1.29, 2.39, 40.54], [10.68, 6.25, 40.57], [1.41, 5.68, 40.32], [1.32, 0.78, 40.23], [2.01, 3.02, 39.19], [4.54, 0.47, 39.14], [10.35, 9.92, 38.69], [3.02, 8.03, 38.75], [3.54, 5.44, 38.72], [2.28, 9.53, 38.78], [1.49, 5.05, 37.88], [2.52, 0.77, 37.84], [9.92, 8.61, 37.69], [4.37, 8.33, 37.76], [1.98, 7.25, 37.55], [0.39, 0.11, 37.44], [10.64, 6.13, 36.13], [1.45, 2.47, 36.24], [2.7, 4.75, 35.99], [2.86, 10.43, 35.92], [0.35, 8.32, 35.79], [4.71, 7.21, 35.84], [9.09, 7.93, 34.96], [4.95, 9.23, 34.91], [7.67, 8.84, 34.98], [4.21, 10.73, 34.93], [10.61, 10.35, 34.48], [2.7, 7.51, 34.53], [0.43, 7.69, 33.36], [5.92, 7.2, 33.45], [1.95, 7.13, 33.11], [0.55, 0.2, 33.14], [2.07, 10.42, 32.89], [1.98, 5.52, 32.8], [2.67, 7.76, 31.76], [10.59, 10.6, 31.71], [5.56, 9.2, 31.07], [8.97, 7.33, 31.4], [4.12, 10.06, 30.97], [8.22, 8.85, 31.41], [1.98, 9.71, 30.37], [3.16, 5.32, 30.45], [5.23, 7.87, 30.03], [10.39, 7.65, 30.57], [2.51, 1.12, 30.1], [1.02, 4.83, 30.15], [0.3, 0.03, 28.86], [2.07, 6.79, 28.72], [3.08, 9.27, 28.41], [8.84, 9.51, 28.58], [6.32, 7.21, 28.29], [10.64, 6.31, 28.62], [4.32, 7.16, 27.4], [0.32, 8.46, 27.89], [2.78, 7.88, 27.48], [10.22, 9.87, 27.66], [6.43, 9.01, 26.93], [0.09, 6.38, 26.39], [0.13, 4.81, 25.79], [1.62, 4.14, 25.33], [5.45, 10.7, 25.05]], "relaxed_positions_A": [[1.78, 0.01, 6.87], [1.78, 1.8, 7.82], [10.77, 1.81, 8.76], [1.78, 0.01, 9.49], [10.77, 0.0, 10.46], [10.78, 1.8, 11.47], [1.8, 0.0, 12.07], [1.8, 1.8, 13.08], [0.0, 1.8, 14.12], [1.8, 0.0, 14.64], [0.0, 0.0, 15.68], [0.0, 1.8, 16.72], [1.8, 0.0, 17.24], [1.8, 1.8, 18.28], [0.01, 1.8, 19.32], [1.77, 10.78, 19.91], [10.78, 0.09, 20.94], [0.07, 1.88, 21.92], [1.69, 0.02, 22.65], [1.78, 1.89, 23.54], [0.07, 1.71, 24.61], [1.78, 3.6, 6.87], [1.78, 5.4, 7.82], [10.77, 5.4, 8.76], [1.78, 3.6, 9.49], [10.77, 3.6, 10.46], [10.78, 5.4, 11.47], [1.8, 3.6, 12.07], [1.8, 5.39, 13.08], [0.0, 5.39, 14.12], [1.8, 3.6, 14.64], [0.0, 3.6, 15.68], [0.0, 5.39, 16.72], [1.8, 3.6, 17.24], [1.8, 5.39, 18.28], [0.0, 5.42, 19.28], [1.8, 3.63, 19.86], [10.78, 3.62, 20.87], [10.4, 5.39, 21.76], [1.81, 3.71, 22.51], [2.16, 5.4, 23.53], [0.09, 5.59, 24.16], [1.78, 7.2, 6.87], [1.78, 9.0, 7.82], [10.77, 9.0, 8.76], [1.78, 7.2, 9.49], [10.77, 7.19, 10.46], [10.78, 8.99, 11.47], [1.8, 7.19, 12.07], [1.8, 8.99, 13.08], [0.0, 8.99, 14.12], [1.8, 7.19, 14.64], [0.0, 7.19, 15.68], [0.0, 8.99, 16.72], [1.8, 7.19, 17.24], [1.8, 8.99, 18.28], [10.78, 8.97, 19.3], [1.79, 7.19, 19.88], [10.77, 7.18, 20.88], [10.65, 9.01, 21.89], [1.66, 7.13, 22.53], [1.53, 8.96, 23.46], [10.66, 8.95, 24.51], [5.38, 0.01, 6.87], [5.38, 1.8, 7.82], [3.58, 1.81, 8.76], [5.38, 0.01, 9.49], [3.58, 0.0, 10.46], [3.59, 1.8, 11.47], [5.39, 0.0, 12.07], [5.39, 1.8, 13.08], [3.6, 1.8, 14.12], [5.39, 0.0, 14.64], [3.6, 0.0, 15.68], [3.6, 1.8, 16.72], [5.39, 0.0, 17.24], [5.39, 1.8, 18.28], [3.59, 1.8, 19.31], [5.37, 0.0, 19.84], [3.6, 0.03, 20.88], [3.48, 1.81, 21.86], [5.19, 10.75, 22.48], [5.37, 1.74, 23.57], [3.53, 1.89, 24.47], [5.38, 3.6, 6.87], [5.38, 5.4, 7.82], [3.58, 5.4, 8.76], [5.38, 3.6, 9.49], [3.58, 3.6, 10.46], [3.59, 5.4, 11.47], [5.39, 3.6, 12.07], [5.39, 5.39, 13.08], [3.6, 5.39, 14.12], [5.39, 3.6, 14.64], [3.6, 3.6, 15.68], [3.6, 5.39, 16.72], [5.39, 3.6, 17.24], [5.39, 5.39, 18.28], [3.6, 5.43, 19.31], [5.38, 3.6, 19.9], [3.59, 3.6, 20.91], [3.62, 5.45, 21.9], [5.28, 3.61, 22.65], [5.51, 5.46, 23.45], [3.84, 5.65, 24.54], [5.38, 7.2, 6.87], [5.38, 9.0, 7.82], [3.58, 9.0, 8.76], [5.38, 7.2, 9.49], [3.58, 7.19, 10.46], [3.59, 8.99, 11.47], [5.39, 7.19, 12.07], [5.39, 8.99, 13.08], [3.6, 8.99, 14.12], [5.39, 7.19, 14.64], [3.6, 7.19, 15.68], [3.6, 8.99, 16.72], [5.39, 7.19, 17.24], [5.39, 8.99, 18.28], [3.59, 8.97, 19.31], [5.42, 7.22, 19.89], [3.6, 7.22, 20.84], [3.46, 8.98, 21.9], [5.4, 7.32, 22.55], [4.94, 9.06, 23.56], [3.23, 8.86, 24.55], [8.97, 0.01, 6.87], [8.97, 1.8, 7.82], [7.18, 1.81, 8.76], [8.97, 0.01, 9.49], [7.17, 0.0, 10.46], [7.19, 1.8, 11.47], [8.99, 0.0, 12.07], [8.99, 1.8, 13.08], [7.19, 1.8, 14.12], [8.99, 0.0, 14.64], [7.19, 0.0, 15.68], [7.19, 1.8, 16.72], [8.99, 0.0, 17.24], [8.99, 1.8, 18.28], [7.19, 1.81, 19.3], [9.0, 0.04, 19.88], [7.18, 0.04, 20.85], [6.9, 1.77, 21.84], [9.0, 0.16, 22.57], [9.02, 1.8, 23.77], [7.15, 2.05, 24.47], [8.97, 3.6, 6.87], [8.97, 5.4, 7.82], [7.18, 5.4, 8.76], [8.97, 3.6, 9.49], [7.17, 3.6, 10.46], [7.19, 5.4, 11.47], [8.99, 3.6, 12.07], [8.99, 5.39, 13.08], [7.19, 5.39, 14.12], [8.99, 3.6, 14.64], [7.19, 3.6, 15.68], [7.19, 5.39, 16.72], [8.99, 3.6, 17.24], [8.99, 5.39, 18.28], [7.19, 5.37, 19.3], [8.98, 3.56, 19.87], [7.19, 3.55, 20.9], [7.17, 5.39, 21.89], [8.85, 3.46, 22.58], [8.85, 5.32, 23.46], [7.15, 5.49, 24.54], [8.97, 7.2, 6.87], [8.97, 9.0, 7.82], [7.18, 9.0, 8.76], [8.97, 7.2, 9.49], [7.17, 7.19, 10.46], [7.19, 8.99, 11.47], [8.99, 7.19, 12.07], [8.99, 8.99, 13.08], [7.19, 8.99, 14.12], [8.99, 7.19, 14.64], [7.19, 7.19, 15.68], [7.19, 8.99, 16.72], [8.99, 7.19, 17.24], [8.99, 8.99, 18.28], [7.19, 9.01, 19.31], [8.96, 7.21, 19.9], [7.21, 7.28, 20.95], [7.32, 9.09, 21.87], [8.82, 7.22, 22.71], [8.92, 9.1, 23.49], [6.92, 8.81, 24.49], [6.91, 3.47, 49.12], [4.71, 4.42, 47.74], [6.07, 3.51, 47.76], [5.81, 1.97, 47.12], [7.06, 4.09, 46.48], [9.81, 5.31, 46.03], [2.66, 3.55, 46.17], [8.46, 6.34, 45.83], [7.38, 10.46, 46.41], [6.34, 5.92, 45.31], [7.29, 1.63, 45.33], [9.45, 3.91, 45.15], [3.93, 3.87, 45.07], [6.9, 8.23, 45.01], [5.37, 0.69, 44.76], [10.12, 1.46, 43.57], [6.23, 3.11, 43.66], [7.37, 5.46, 43.48], [7.67, 0.39, 43.37], [10.64, 3.68, 43.23], [4.08, 2.58, 43.25], [8.51, 3.29, 42.51], [4.37, 4.56, 42.31], [7.05, 4.11, 42.47], [9.02, 0.69, 42.4], [9.97, 5.6, 41.91], [2.06, 2.76, 41.96], [10.58, 2.94, 40.78], [5.28, 2.45, 40.88], [6.71, 7.77, 40.54], [5.31, 0.84, 40.56], [6.83, 0.27, 40.32], [6.74, 6.16, 40.22], [7.43, 8.4, 39.19], [9.95, 5.85, 39.14], [4.98, 4.51, 38.69], [8.43, 2.62, 38.75], [8.96, 0.03, 38.71], [7.69, 4.13, 38.78], [6.9, 10.44, 37.87], [7.93, 6.15, 37.83], [4.55, 3.21, 37.69], [9.78, 2.92, 37.75], [7.39, 1.84, 37.54], [5.8, 5.49, 37.43], [5.27, 0.72, 36.13], [6.86, 7.85, 36.23], [8.11, 10.13, 35.98], [8.27, 5.03, 35.92], [5.76, 2.91, 35.79], [10.12, 1.8, 35.84], [3.71, 2.52, 34.95], [10.37, 3.83, 34.9], [2.29, 3.43, 34.98], [9.62, 5.33, 34.92], [5.23, 4.95, 34.48], [8.11, 2.11, 34.53], [5.84, 2.28, 33.35], [0.54, 1.79, 33.45], [7.36, 1.72, 33.11], [5.96, 5.58, 33.13], [7.48, 5.01, 32.88], [7.39, 0.11, 32.79], [8.08, 2.36, 31.75], [5.21, 5.2, 31.71], [0.18, 3.81, 31.28], [3.63, 1.83, 31.29], [9.53, 4.67, 31.2], [2.88, 3.34, 31.45], [7.44, 4.25, 30.47], [8.61, 10.76, 30.4], [10.65, 2.52, 30.19], [4.97, 2.2, 30.33], [7.98, 6.55, 30.14], [6.45, 10.21, 29.95], [5.52, 5.05, 28.7], [7.24, 2.06, 28.98], [8.49, 4.2, 28.47], [3.19, 3.94, 28.57], [0.84, 2.24, 28.29], [5.37, 0.96, 28.4], [9.53, 1.82, 27.72], [5.18, 2.85, 27.2], [8.12, 2.77, 27.59], [4.45, 4.34, 27.48], [0.25, 4.19, 27.44], [6.99, 0.61, 26.96], [6.89, 10.13, 25.79], [8.48, 10.48, 25.22], [9.42, 4.1, 25.39], [1.52, 8.87, 49.12], [10.11, 9.81, 47.74], [0.68, 8.91, 47.76], [0.42, 7.36, 47.12], [1.67, 9.49, 46.48], [4.42, 10.71, 46.03], [8.05, 8.94, 46.17], [3.07, 0.94, 45.83], [1.98, 5.07, 46.41], [0.95, 0.53, 45.31], [1.9, 7.02, 45.33], [4.06, 9.31, 45.15], [9.32, 9.27, 45.07], [1.5, 2.84, 45.01], [10.76, 6.09, 44.76], [4.72, 6.85, 43.57], [0.83, 8.5, 43.66], [1.98, 0.07, 43.48], [2.27, 5.78, 43.37], [5.24, 9.08, 43.23], [9.47, 7.97, 43.25], [3.12, 8.69, 42.51], [9.76, 9.95, 42.31], [1.66, 9.5, 42.47], [3.62, 6.08, 42.4], [4.58, 0.21, 41.91], [7.46, 8.16, 41.96], [5.18, 8.33, 40.78], [10.67, 7.84, 40.88], [1.31, 2.38, 40.54], [10.7, 6.24, 40.56], [1.43, 5.67, 40.32], [1.34, 0.77, 40.22], [2.03, 3.01, 39.19], [4.56, 0.46, 39.14], [10.37, 9.9, 38.69], [3.04, 8.02, 38.75], [3.56, 5.42, 38.71], [2.3, 9.52, 38.78], [1.51, 5.04, 37.87], [2.54, 0.75, 37.83], [9.94, 8.6, 37.69], [4.39, 8.32, 37.75], [2.0, 7.23, 37.54], [0.41, 0.09, 37.43], [10.66, 6.12, 36.13], [1.47, 2.46, 36.23], [2.72, 4.74, 35.98], [2.87, 10.42, 35.92], [0.36, 8.3, 35.79], [4.73, 7.19, 35.84], [9.1, 7.91, 34.95], [4.97, 9.22, 34.9], [7.69, 8.83, 34.98], [4.23, 10.72, 34.92], [10.63, 10.34, 34.48], [2.72, 7.5, 34.53], [0.45, 7.68, 33.35], [5.93, 7.19, 33.45], [1.97, 7.11, 33.11], [0.57, 0.19, 33.13], [2.09, 10.41, 32.88], [2.0, 5.51, 32.79], [2.69, 7.75, 31.75], [10.6, 10.59, 31.71], [5.58, 9.2, 31.08], [9.0, 7.32, 31.39], [4.14, 10.05, 30.99], [8.25, 8.84, 31.41], [2.0, 9.71, 30.36], [3.19, 5.3, 30.44], [5.25, 7.86, 30.04], [10.42, 7.66, 30.55], [2.53, 1.11, 30.09], [1.03, 4.82, 30.14], [0.3, 0.01, 28.86], [2.08, 6.8, 28.73], [3.07, 9.27, 28.38], [8.84, 9.51, 28.55], [6.33, 7.22, 28.29], [10.66, 6.3, 28.61], [4.32, 7.15, 27.42], [0.31, 8.45, 27.84], [2.78, 7.87, 27.47], [10.24, 9.87, 27.64], [6.39, 9.01, 26.93], [0.13, 6.36, 26.39], [0.14, 4.79, 25.78], [1.63, 4.12, 25.32], [5.45, 10.7, 25.05]], "largest_force_eV_per_A": 0.037}, "notes_on_the_results": {"warnings": ["Bi₂Se₃O₁₀'s bare levels, and so the dipole, are those of its partly filled plane, and may be far from a real surface's. So may the line-up, where the crystals hardly bond.", "The joined cell has rearranged, moving an atom of O in Bi₂Se₃O₁₀ by 2.2 Å, and another search could end elsewhere.", "Alone, the slab of Bi₂Se₃O₁₀ has rearranged, moving an atom of O by 1.2 Å. Its bare levels are that slab's, and the work is measured against it.", "In the joined cell, through much of the slab of Bi₂Se₃O₁₀, some distances between neighbours have changed by about 0.3 Å beyond any strain, so it may no longer have the structure that is named.", "The comparison with measurements had no search of the whole zone, and took every spin–orbit shift from r²SCAN, so it doesn't test how the edges of Bi₂Se₃O₁₀ are found here."]}, "run_times": ["structure search with the learned potential PET-MAD and D3 (369 atoms): 1,722 s on 16 vCPUs (Intel Xeon).", "r²SCAN+rVV10 potentials and edges of a bulk crystal in our DFT code, 2 runs (6 to 30 atoms): 4 to 12 s each on 16 vCPUs (AMD EPYC).", "HSE06 band edges of a bulk crystal in our DFT code (6 atoms): 6 s on 16 vCPUs (AMD EPYC).", "HSE06 band edges of a bulk crystal in our DFT code (30 atoms): 10 s on 60 vCPUs (AMD EPYC).", "r²SCAN+rVV10 relaxation of a slab in our DFT code, 3 runs (180 to 369 atoms): 217 to 2,408 s each on 16 vCPUs (AMD EPYC).", "r²SCAN+rVV10 single point of a slab in our DFT code, 3 runs (180 to 369 atoms): 96 to 535 s each on 16 vCPUs (Intel Xeon).", "HSE06 band edges of ZrO₂, at listed points and over the zone, in our DFT code (6 atoms): 6 s on 16 vCPUs (Intel Xeon).", "HSE06 band edges of Bi₂Se₃O₁₀, at listed points and over the zone, in our DFT code (30 atoms): 31 s on 16 vCPUs (Intel Xeon).", "HSE06 band edges of Bi₂Se₃O₁₀ over the zone, without and with spin–orbit coupling, each started from r²SCAN, in our DFT code (30 atoms): 659 s on 16 vCPUs (Intel Xeon)."]}